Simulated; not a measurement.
{"material": "P2/c LuTaO₄(11-1) on I4/mmm Ca₄Sb₂O(001)", "family": "junctions of semiconductors and insulators", "design": {"substrate": "Ca4Sb2O", "film": "LuTaO4", "fit": 1}, "method": "One abrupt interface between two stoichiometric slabs in vacuum, at 0 K, with the film strained to the substrate. Indices are on the axes of each space group's standard setting. Each crystal was relaxed beforehand in r²SCAN+rVV10 in VASP. The learned potential PET-MAD ranked its faces and endings, and with D3 chose the arrangement, and but for magnetic metals and some other magnets set the film's thinning and inner displacements and each slab's far face, which DFT holds as they are. r²SCAN+rVV10 in our DFT code (PAW, 480 eV, dipole correction) relaxed up to 6 Å on each side of the interface, and the same atoms of each slab alone, for up to three pairs of endings. The values are those of the pair with the highest work of separation less the cost of its two cuts, which is the potential's less what the bare slabs gain in DFT. Band edges are those of the unstrained bulk crystals in HSE06, plus any spin–orbit shift from r²SCAN in VASP, lined up by the atoms' potentials in each slab's middle, and followed to the interface along any field there.", "check_against_measurements": {"summary": "The valence offsets were compared with published measurements on 103 pairs, whatever face was measured, and the conduction offsets on 40, many of them derived from measured gaps. They were 0.91 and 0.93 eV off (root mean square). Half of the valence offsets were within 0.38 eV, but 19 missed by over 1 eV, and the worst by 3.9 eV. Sorted afterwards, those with a face that is said to be made neutral by a partly filled plane, or with a warning of a field, did no better than predicting no change, and those with a gap of over 6 eV were about 1.2 eV off. The work and the dipole are unchecked. About a fifth of the library was added after this comparison: most of its magnets, ordered alloys and semimetals, every crystal of over 24 atoms, and those with Pr, Nd or a noble gas.", "properties": {"valence offset": {"bar": "missed, with a mean error in a change of 0.92 eV, against a bar of 0.35 and 1.76 for predicting no change", "least_change_taken_as_resolved": "0.95 eV"}, "conduction offset": {"bar": "missed, with a mean error in a change of 0.70 eV, against a bar of 0.35 and 1.42 for predicting no change", "least_change_taken_as_resolved": "0.95 eV"}}}, "known_limit": "Where our DFT code holds a lanthanide's 4f shell in the core, it uses pslibrary's PAW files with an added f projector. That projector was set by agreement with VASP, so a repeat in VASP isn't wholly independent. Our DFT code often warns that a k-mesh, which is shifted off Γ, lacks the crystal's symmetry. For 107 bulk crystals with that warning, the HSE06 gaps were within 0.1 eV of VASP's. Its effect on the slabs is untested.", "warnings": ["The 4f electrons of Lu are held in the core, as for a trivalent atom, by pslibrary's PAW files with an added f projector that was set by agreement with VASP.", "Nothing tests how far the two crystals would react in time, or whether this interface could be grown. Other faces, endings or oxygen contents can give very different values."], "substrate": {"formula": "Ca4Sb2O", "space_group": "I4/mmm", "lattice_lengths_A": [4.679, 4.679, 16.253], "face": "(001)", "cells_in_the_ending": 1, "outer_planes_before_relaxing": "Ca, Sb at 0.4 Å, Ca₂O at 2.7 Å", "on_the_relaxed_bare_face": "each element's outermost atom lies at a depth of 0.0 Å for Ca, 0.2 Å for Sb and 2.5 Å for O", "hse06_gap_eV": 1.36, "r2scan_rvv10_gap_without_spin_orbit_coupling_eV": 1.24, "spin_orbit_coupling_included": true, "bare_ionisation_energy_eV": 4.02, "bare_electron_affinity_eV": 2.66}, "film": {"formula": "LuTaO4", "space_group": "P2/c", "lattice_lengths_A": [5.021, 5.373, 5.188], "face": "(11-1)", "cells_in_the_ending": 1, "outer_planes_before_relaxing": "O₃, Lu₂TaO at 0.9 Å, TaO at 1.2 Å, O₃ at 2.0 Å", "on_the_relaxed_bare_face": "each element's outermost atom lies at a depth of 0.0 Å for O, 1.1 Å for Ta and 1.2 Å for Lu", "note": "The lattice lengths are the unstrained crystal's, and the bare levels the strained film's.", "hse06_gap_eV": 5.71, "r2scan_rvv10_gap_without_spin_orbit_coupling_eV": 4.63, "spin_orbit_coupling_included": true, "bare_ionisation_energy_eV": 8.45, "bare_electron_affinity_eV": 2.74}, "fit": "2 cells of LuTaO₄(11-1) on 4 of Ca₄Sb₂O(001), with [101] along [1-10], in 87.6 Å² and 228 atoms; the film is strained by +0.9% and −3.5% in the plane and +1.6% along its normal", "values": {"valence_offset_eV": -4.44, "conduction_offset_eV": -0.09, "work_of_separation_J_per_m2": 0.71, "shortest_distance_across_A": 2.29, "interface_dipole_eV": -0.01, "alignment": "between types I and II, as the two conduction edges are nearly level"}, "standard_errors": {}, "definitions": {"valence_offset_eV": "The film's valence edge less the substrate's.", "conduction_offset_eV": "The film's conduction edge less the substrate's.", "work_of_separation_J_per_m2": "The energy to part the interface into two relaxed slabs, with the film still strained.", "shortest_distance_across_A": "The shortest distance between an atom of the substrate and one of the film.", "interface_dipole_eV": "How far joining raises the film's levels against the substrate's, from where a common vacuum level puts them."}, "search": ["the learned potential PET-MAD, with D3's dispersion, relaxed 32 placings, and has a work of separation of 0.82 J/m² for this one", "Ca₄Sb₂O ends, before relaxing and in one cell of its face, in Ca, Sb at 0.4 Å, Ca₂O at 2.7 Å", "LuTaO₄ ends, before relaxing and in one cell of its face, in O₃, Lu₂TaO at 0.9 Å, TaO at 1.2 Å, O₃ at 2.0 Å"], "other_endings": [], "bonding": "shortest distance across 2.29 Å (O–Ca, the film's atom first); contacts within 1.17 times their covalent radii and 0.7 Å of both atoms' shortest: O–Ca 6.9 per nm² at 2.29–2.82 Å, Ta–Sb 1.1 per nm² at 3.09 Å, Lu–Sb 1.1 per nm² at 3.29 Å", "structure": {"cell_A": [[4.679, 4.679, 0.0], [-9.358, 9.358, 0.0], [0.0, 0.0, 56.0]], "symbols": "Ca Sb Ca Ca O Sb Ca Ca Sb Ca Ca O Sb Ca Ca Sb Ca Ca O Sb Ca Ca Sb Ca Ca O Sb Ca Ca Sb Ca Ca O Sb Ca Ca Sb Ca Ca O Sb Ca Ca Sb Ca Ca O Sb Ca Ca Sb Ca Ca O Sb Ca Ca Sb Ca Ca O Sb Ca Ca Sb Ca Ca O Sb Ca Ca Sb Ca Ca O Sb Ca Ca Sb Ca Ca O Sb Ca O O O O Ta Lu Lu Ta O O O O O O O O Ta Lu Lu Ta O O O O O O O O Ta Lu Lu Ta O O O O O O O O Ta Lu Lu Ta O O O O O O O O Ta Lu Lu Ta O O O O O O O O Ta Lu Lu Ta O O O O O O O O Ta Lu Lu Ta O O O O O O O O Ta Lu Lu Ta O O O O O O O O Ta Lu Lu Ta O O O O O O O O Ta Lu Lu Ta O O O O O O O O Ta Lu Lu Ta O O O O O O O O Ta Lu Lu Ta O O O O", "substrate_atoms": 84, "positions_from_the_learned_potential_A": [[0.0, 9.36, 7.22], [-2.34, 7.02, 7.46], [-2.34, 9.35, 9.75], [0.0, 7.02, 9.75], [-0.0, 9.36, 9.69], [-2.34, 7.02, 12.01], [-0.0, 9.36, 12.44], [-2.34, 7.02, 15.19], [-0.0, 9.36, 15.61], [-0.0, 7.02, 17.88], [-2.34, 9.36, 17.88], [-2.34, 7.02, 17.88], [-0.0, 9.36, 20.14], [-2.34, 7.02, 20.56], [-4.68, 4.68, 23.32], [-2.34, 7.02, 23.74], [-2.31, 4.7, 25.95], [-4.67, 7.05, 25.97], [-4.64, 4.68, 25.94], [-2.34, 7.13, 28.12], [-4.61, 4.77, 28.62], [-4.68, 9.36, 7.22], [-2.34, 11.7, 7.46], [-7.02, 9.35, 9.75], [-4.68, 7.02, 9.75], [-4.68, 9.36, 9.69], [-2.34, 11.7, 12.01], [-4.68, 9.36, 12.44], [-7.02, 7.02, 15.19], [-4.68, 9.36, 15.61], [-4.68, 7.02, 17.88], [-7.02, 9.36, 17.88], [-2.34, 11.7, 17.88], [-4.68, 9.36, 20.14], [-2.34, 11.7, 20.56], [-4.68, 9.36, 23.32], [-2.34, 11.7, 23.74], [-2.34, 9.38, 25.96], [-4.7, 11.65, 25.98], [-4.69, 9.36, 25.74], [-2.3, 11.62, 28.25], [-4.74, 9.5, 28.97], [-4.68, 14.04, 7.22], [2.34, 2.34, 7.46], [2.34, 4.68, 9.75], [-4.68, 11.7, 9.75], [-4.68, 14.04, 9.69], [2.34, 2.34, 12.01], [4.68, 4.68, 12.44], [2.34, 2.34, 15.19], [4.68, 4.68, 15.61], [-4.68, 11.7, 17.88], [2.34, 4.68, 17.88], [2.34, 2.34, 17.88], [4.68, 4.68, 20.14], [2.34, 2.34, 20.56], [0.0, 0.0, 23.32], [2.34, 2.34, 23.74], [-7.01, 9.34, 26.0], [0.01, 2.34, 26.03], [-4.7, 14.0, 26.02], [2.25, 2.28, 28.35], [-4.71, 13.92, 28.57], [0.0, 4.68, 7.22], [2.34, 7.02, 7.46], [-2.34, 4.68, 9.75], [0.0, 2.34, 9.75], [-0.0, 4.68, 9.69], [2.34, 7.02, 12.01], [-0.0, 4.68, 12.44], [-2.34, 2.34, 15.19], [-0.0, 4.68, 15.61], [-0.0, 2.34, 17.88], [-2.34, 4.68, 17.88], [2.34, 7.02, 17.88], [-0.0, 4.68, 20.14], [2.34, 7.02, 20.56], [0.0, 4.68, 23.32], [2.34, 7.02, 23.74], [2.3, 4.64, 26.03], [0.02, 7.02, 25.97], [-0.0, 4.68, 25.79], [-2.27, 2.32, 28.31], [-0.29, 4.95, 28.96], [-2.0, 2.29, 48.78], [0.92, 4.4, 48.42], [-0.77, 8.69, 48.5], [-3.16, 5.64, 48.06], [1.36, 6.31, 47.67], [-2.33, 7.59, 47.55], [-1.38, 4.2, 47.56], [-4.98, 5.47, 47.52], [-0.59, 6.25, 47.59], [-3.14, 3.18, 46.63], [2.49, 5.19, 46.6], [0.06, 2.71, 46.56], [-4.7, 5.11, 45.53], [-2.14, 7.37, 45.36], [-1.46, 4.73, 45.34], [0.75, 6.26, 44.67], [0.43, 2.34, 44.64], [-3.2, 3.66, 44.49], [2.55, 4.88, 44.37], [-1.05, 6.17, 44.23], [-1.37, 2.24, 44.21], [0.79, 3.83, 43.58], [-0.8, 8.15, 43.47], [-3.01, 5.75, 43.39], [-0.79, 5.79, 42.31], [-3.0, 3.39, 42.23], [2.37, 5.4, 42.15], [-0.09, 2.32, 41.5], [-2.75, 5.38, 41.46], [0.66, 4.34, 41.34], [-0.63, 7.92, 41.22], [-1.9, 2.2, 41.09], [-4.56, 5.27, 41.06], [-2.35, 6.87, 40.41], [-1.64, 4.2, 40.33], [0.83, 6.48, 40.25], [-1.64, 1.84, 39.17], [0.83, 4.12, 39.08], [-0.81, 8.47, 39.0], [-3.27, 5.39, 38.35], [1.09, 6.11, 38.32], [-2.52, 7.41, 38.19], [-1.47, 3.98, 38.08], [-5.08, 5.27, 37.95], [-0.72, 6.0, 37.92], [1.49, 7.6, 37.27], [2.19, 4.93, 37.18], [-0.02, 2.53, 37.1], [-4.83, 4.85, 36.01], [-2.43, 7.18, 35.87], [-1.59, 4.45, 35.85], [0.58, 6.05, 35.22], [0.26, 2.12, 35.2], [-3.33, 3.39, 35.04], [2.43, 4.69, 34.9], [-1.23, 5.95, 34.83], [-1.53, 2.05, 34.73], [0.7, 3.59, 34.12], [-0.93, 7.97, 34.07], [-3.19, 5.43, 33.94], [-0.93, 5.54, 32.97], [1.45, 7.78, 32.65], [2.38, 5.24, 32.61], [-0.25, 2.02, 31.67], [-2.91, 5.15, 31.98], [0.54, 4.08, 32.02], [-0.75, 7.62, 31.86], [2.5, 6.69, 31.41], [-4.6, 4.86, 31.05], [-2.47, 6.68, 31.14], [-1.64, 4.06, 30.98], [0.68, 5.97, 30.8], [-4.33, 9.3, 48.78], [-6.1, 6.73, 48.42], [1.57, 1.67, 48.5], [-5.5, 12.66, 48.06], [-5.66, 8.65, 47.67], [0.01, 0.57, 47.55], [-3.72, 11.22, 47.56], [2.04, 3.13, 47.52], [-7.61, 8.59, 47.59], [-5.48, 10.2, 46.63], [-4.52, 7.52, 46.6], [-2.28, 9.73, 46.56], [2.32, 2.77, 45.53], [0.2, 0.35, 45.36], [-3.8, 11.75, 45.34], [-6.27, 8.6, 44.67], [-1.91, 9.36, 44.64], [-5.54, 10.68, 44.49], [-4.47, 7.21, 44.37], [-8.07, 8.51, 44.23], [-3.71, 9.26, 44.21], [-1.55, 10.85, 43.58], [-7.82, 10.49, 43.47], [-5.35, 12.77, 43.39], [-7.81, 8.13, 42.31], [-5.34, 10.41, 42.23], [-4.64, 7.74, 42.15], [-2.43, 9.34, 41.5], [-5.09, 12.4, 41.46], [-6.36, 6.68, 41.34], [-7.65, 10.26, 41.22], [-4.24, 9.22, 41.09], [2.46, 2.93, 41.06], [-4.69, 13.89, 40.41], [-3.98, 11.22, 40.33], [-6.19, 8.82, 40.25], [-3.98, 8.86, 39.17], [-6.19, 6.46, 39.08], [-7.83, 10.81, 39.0], [-5.61, 12.41, 38.35], [-5.93, 8.45, 38.32], [-0.18, 0.4, 38.19], [-3.81, 10.99, 38.08], [1.94, 2.93, 37.95], [-7.74, 8.34, 37.92], [-5.53, 9.94, 37.27], [-4.83, 7.27, 37.18], [-2.35, 9.55, 37.1], [2.21, 2.54, 36.01], [0.03, 0.14, 35.9], [-3.88, 11.47, 35.78], [-6.39, 8.44, 35.17], [-2.06, 9.16, 35.17], [-5.71, 10.51, 35.12], [-4.63, 6.94, 34.94], [-8.2, 8.31, 34.75], [-3.85, 9.0, 34.4], [-1.72, 10.61, 34.11], [-8.04, 10.3, 34.0], [-5.42, 12.66, 33.89], [-7.84, 7.94, 32.8], [-5.62, 10.28, 32.96], [-4.66, 7.2, 32.71], [-2.47, 9.14, 31.92], [-5.15, 12.19, 31.95], [-6.45, 6.52, 31.62], [-7.74, 10.1, 31.78], [-4.34, 9.01, 32.26], [2.37, 2.76, 31.61], [-4.63, 13.57, 30.81], [-4.12, 10.82, 31.06], [-5.67, 8.64, 30.9]], "relaxed_positions_A": [[0.0, 9.36, 7.22], [-2.34, 7.02, 7.46], [-2.34, 9.35, 9.75], [0.0, 7.02, 9.75], [-0.0, 9.36, 9.69], [-2.34, 7.02, 12.01], [0.0, 9.36, 12.44], [-2.34, 7.02, 15.19], [0.0, 9.36, 15.61], [0.0, 7.02, 17.88], [-2.34, 9.36, 17.88], [-2.34, 7.02, 17.88], [0.0, 9.36, 20.14], [-2.34, 7.02, 20.56], [-4.68, 4.68, 23.32], [-2.34, 7.02, 23.74], [-2.31, 4.72, 25.98], [-4.66, 7.06, 25.98], [-4.63, 4.69, 26.03], [-2.31, 7.13, 28.18], [-4.63, 4.76, 28.57], [-4.68, 9.36, 7.22], [-2.34, 11.7, 7.46], [-7.02, 9.35, 9.75], [-4.68, 7.02, 9.75], [-4.68, 9.36, 9.69], [-2.34, 11.7, 12.01], [-4.68, 9.36, 12.44], [-7.02, 7.02, 15.19], [-4.68, 9.36, 15.61], [-4.68, 7.02, 17.88], [-7.02, 9.36, 17.88], [-2.34, 11.7, 17.88], [-4.68, 9.36, 20.14], [-2.34, 11.7, 20.56], [-4.68, 9.36, 23.32], [-2.34, 11.7, 23.74], [-2.34, 9.37, 25.97], [-4.69, 11.66, 25.97], [-4.69, 9.37, 25.83], [-2.3, 11.64, 28.25], [-4.74, 9.46, 28.87], [-4.68, 14.04, 7.22], [2.34, 2.34, 7.46], [2.34, 4.68, 9.75], [-4.68, 11.7, 9.75], [-4.68, 14.04, 9.69], [2.34, 2.34, 12.01], [4.68, 4.68, 12.44], [2.34, 2.34, 15.19], [4.68, 4.68, 15.61], [-4.68, 11.7, 17.88], [2.34, 4.68, 17.88], [2.34, 2.34, 17.88], [4.68, 4.68, 20.14], [2.34, 2.34, 20.56], [0.0, 0.0, 23.32], [2.34, 2.34, 23.74], [-7.01, 9.34, 25.99], [0.01, 2.34, 26.02], [-4.69, 14.0, 26.04], [2.25, 2.28, 28.32], [-4.71, 13.92, 28.54], [0.0, 4.68, 7.22], [2.34, 7.02, 7.46], [-2.34, 4.68, 9.75], [0.0, 2.34, 9.75], [-0.0, 4.68, 9.69], [2.34, 7.02, 12.01], [0.0, 4.68, 12.44], [-2.34, 2.34, 15.19], [0.0, 4.68, 15.61], [0.0, 2.34, 17.88], [-2.34, 4.68, 17.88], [2.34, 7.02, 17.88], [0.0, 4.68, 20.14], [2.34, 7.02, 20.56], [0.0, 4.68, 23.32], [2.34, 7.02, 23.74], [2.31, 4.65, 26.01], [0.01, 7.04, 25.97], [0.01, 4.69, 25.93], [-2.25, 2.3, 28.33], [-0.13, 4.94, 28.79], [-2.01, 2.28, 48.71], [0.91, 4.39, 48.35], [-0.78, 8.68, 48.43], [-3.18, 5.63, 47.99], [1.34, 6.3, 47.6], [-2.34, 7.58, 47.48], [-1.39, 4.19, 47.49], [-5.0, 5.46, 47.45], [-0.6, 6.25, 47.52], [-3.15, 3.18, 46.56], [2.48, 5.18, 46.53], [0.04, 2.7, 46.49], [-4.71, 5.1, 45.46], [-2.16, 7.36, 45.29], [-1.47, 4.72, 45.27], [0.73, 6.25, 44.6], [0.42, 2.33, 44.57], [-3.22, 3.65, 44.42], [2.53, 4.87, 44.3], [-1.06, 6.16, 44.16], [-1.39, 2.24, 44.14], [0.78, 3.82, 43.51], [-0.81, 8.14, 43.4], [-3.02, 5.74, 43.32], [-0.81, 5.78, 42.24], [-3.02, 3.38, 42.16], [2.36, 5.39, 42.08], [-0.1, 2.31, 41.43], [-2.76, 5.37, 41.39], [0.64, 4.34, 41.27], [-0.64, 7.92, 41.15], [-1.91, 2.2, 41.02], [-4.58, 5.26, 40.99], [-2.36, 6.86, 40.34], [-1.66, 4.19, 40.26], [0.81, 6.47, 40.18], [-1.65, 1.83, 39.1], [0.82, 4.11, 39.01], [-0.83, 8.46, 38.93], [-3.28, 5.38, 38.28], [1.07, 6.1, 38.25], [-2.54, 7.4, 38.12], [-1.49, 3.97, 38.01], [-5.1, 5.26, 37.88], [-0.74, 5.99, 37.85], [1.47, 7.59, 37.2], [2.18, 4.92, 37.11], [-0.03, 2.52, 37.03], [-4.82, 4.82, 35.97], [-2.44, 7.14, 35.86], [-1.62, 4.43, 35.81], [0.57, 6.05, 35.17], [0.23, 2.1, 35.13], [-3.35, 3.39, 34.97], [2.41, 4.67, 34.81], [-1.25, 5.94, 34.79], [-1.56, 2.03, 34.7], [0.68, 3.59, 34.07], [-0.95, 7.95, 34.02], [-3.23, 5.44, 33.92], [-0.95, 5.53, 32.94], [1.4, 7.77, 32.66], [2.32, 5.21, 32.6], [-0.28, 2.02, 31.72], [-2.93, 5.14, 31.96], [0.51, 4.09, 31.98], [-0.77, 7.61, 31.8], [2.48, 6.69, 31.41], [-4.61, 4.84, 31.03], [-2.58, 6.74, 31.24], [-1.66, 4.05, 30.99], [0.65, 5.97, 30.8], [-4.35, 9.3, 48.71], [-6.11, 6.73, 48.35], [1.56, 1.67, 48.43], [-5.52, 12.65, 47.99], [-5.68, 8.64, 47.6], [-0.0, 0.56, 47.48], [-3.73, 11.21, 47.49], [2.02, 3.12, 47.45], [-7.62, 8.58, 47.52], [-5.49, 10.19, 46.56], [-4.54, 7.52, 46.53], [-2.3, 9.72, 46.49], [2.31, 2.76, 45.46], [0.18, 0.34, 45.29], [-3.81, 11.74, 45.27], [-6.29, 8.59, 44.6], [-1.92, 9.35, 44.57], [-5.56, 10.67, 44.42], [-4.49, 7.21, 44.3], [-8.08, 8.5, 44.16], [-3.73, 9.25, 44.14], [-1.56, 10.84, 43.51], [-7.83, 10.48, 43.4], [-5.36, 12.76, 43.32], [-7.83, 8.12, 42.24], [-5.36, 10.4, 42.16], [-4.66, 7.73, 42.08], [-2.44, 9.33, 41.43], [-5.1, 12.39, 41.39], [-6.38, 6.68, 41.27], [-7.66, 10.26, 41.15], [-4.25, 9.21, 41.02], [2.44, 2.92, 40.99], [-4.7, 13.88, 40.34], [-4.0, 11.21, 40.26], [-6.21, 8.81, 40.18], [-3.99, 8.85, 39.1], [-6.2, 6.45, 39.01], [-7.84, 10.8, 38.93], [-5.62, 12.4, 38.28], [-5.95, 8.44, 38.25], [-0.2, 0.39, 38.12], [-3.83, 10.98, 38.01], [1.92, 2.92, 37.88], [-7.76, 8.33, 37.85], [-5.55, 9.93, 37.2], [-4.84, 7.26, 37.11], [-2.37, 9.54, 37.03], [2.2, 2.53, 35.95], [0.01, 0.14, 35.87], [-3.95, 11.48, 35.78], [-6.42, 8.46, 35.15], [-2.09, 9.13, 35.11], [-5.72, 10.51, 35.04], [-4.65, 6.93, 34.88], [-8.21, 8.29, 34.7], [-3.88, 8.97, 34.4], [-1.78, 10.68, 34.2], [-8.06, 10.28, 33.95], [-5.45, 12.62, 33.86], [-7.86, 7.93, 32.75], [-5.64, 10.23, 32.9], [-4.81, 7.22, 32.72], [-2.47, 9.19, 31.96], [-5.18, 12.17, 31.91], [-6.49, 6.55, 31.49], [-7.8, 10.11, 31.77], [-4.35, 8.97, 32.18], [2.33, 2.73, 31.61], [-4.67, 13.59, 30.8], [-4.14, 10.83, 31.02], [-5.62, 8.6, 30.81]], "largest_force_eV_per_A": 0.034}, "run_times": ["structure search with the learned potential PET-MAD and D3 (228 atoms): 770 s on 16 vCPUs (AMD EPYC).", "r²SCAN+rVV10 potentials and edges of a bulk crystal in our DFT code (7 atoms): 9 s on 16 vCPUs (AMD EPYC).", "HSE06 band edges of a bulk crystal in our DFT code (7 atoms): 9 s on 16 vCPUs (AMD EPYC).", "r²SCAN+rVV10 potentials and edges of a bulk crystal in our DFT code (12 atoms): 5 s on 16 vCPUs (AMD EPYC).", "HSE06 band edges of a bulk crystal in our DFT code (12 atoms): 39 s on 16 vCPUs (AMD EPYC).", "r²SCAN+rVV10 relaxation of a slab in our DFT code, 3 runs (144 to 228 atoms): 1,687 to 14,012 s each on 16 vCPUs (AMD EPYC, Intel Xeon).", "r²SCAN+rVV10 single point of a slab in our DFT code, 2 runs (144 to 228 atoms): 635 to 4,237 s each on 16 vCPUs (Intel Xeon).", "r²SCAN+rVV10 relaxation of a slab in our DFT code (84 atoms): 44 s on 16 vCPUs (AMD EPYC).", "r²SCAN+rVV10 single point of a slab in our DFT code (84 atoms): 33 s on 16 vCPUs (AMD EPYC)."]}